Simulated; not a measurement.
{"material": "Im-3m V(110) on F-43m BP(110)", "family": "metals on semiconductors and insulators", "design": {"substrate": "BP", "film": "V", "fit": 1}, "method": "One abrupt interface between two stoichiometric slabs in vacuum, at 0 K, with the film strained to the substrate. Indices are on the axes of each space group's standard setting. Each crystal was relaxed beforehand in r²SCAN+rVV10 in VASP. The learned potential PET-MAD ranked its faces and endings, and with D3 chose the arrangement, and but for magnetic metals and some other magnets set the film's thinning and inner displacements and each slab's far face, which DFT holds as they are. r²SCAN+rVV10 in our DFT code (PAW, 480 eV, dipole correction) relaxed up to 6 Å on each side of the interface, and the same atoms of each slab alone, for up to three pairs of endings. The values are those of the pair with the highest work of separation less the cost of its two cuts, which is the potential's less what the bare slabs gain in DFT. Band edges are those of the unstrained bulk crystals in HSE06, plus any spin–orbit shift from r²SCAN in VASP, lined up by the atoms' potentials in each slab's middle, and followed to the interface along any field there.", "check_against_measurements": {"summary": "The barriers were compared with published measurements on 249 pairs, whatever face was measured and with a pair's two barriers related by its measured gap, and were 0.45 eV off for electrons and 0.53 for holes (root mean square), with the largest misses on wide gaps. Their differences between two substrates under one metal beat predicting none, though for electrons only narrowly without the gaps of over 5 eV, but those between two metals on one substrate didn't: they were 0.44 eV off against 0.38, though 70% of those measured at 0.2 eV or more had the right sign. The works were compared with those of 62 pairs, mostly from liquid drops on ceramics or glass and then raised by 28% (the median by which the solid metals' calculated surface energies exceed their liquids' measured surface tensions), and were 0.76 J/m² too high on average, most of all on nitrides, SiC and diamond, and their differences were worse than predicting none (1.04 against 0.54 J/m²). The dipole is unchecked. Where two metals' barriers were calculated to differ by 0.65 eV or more, the measured difference was typically a third of that, so a ranking of metals is the calculation's, and may not hold in real contacts. The 25 electron barriers that were calculated at 0.6 eV or less, with 1.5 eV or more for holes, were 0.5 eV too low on average. About a fifth of the library was added after this comparison: most of its magnets, ordered alloys and semimetals, every crystal of over 24 atoms, and those with Pr, Nd or a noble gas. Eleven electron barriers with those metals, seven of them Cr's, were then 0.77 eV off, or 0.43 without Cr on BN, which was 2.2 eV too low. Three more were stopped unfinished.", "properties": {"electron barrier": {"bar": "missed, with an error in a change of substrate of 0.63 eV, against a bar of 0.40 and 1.31 for predicting no change", "least_change_taken_as_resolved": "0.65 eV"}, "hole barrier": {"bar": "missed, with an error in a change of substrate of 0.80 eV, against a bar of 0.40 and 1.71 for predicting no change", "least_change_taken_as_resolved": "0.8 eV"}}, "failed": {"a barrier's change between two metals on one substrate": "an error of 0.44 eV, against a bar of 0.40 and 0.38 for predicting no change", "work of separation": "an error in a change of 1.04 J/m², against a bar of 0.45 and 0.54 for predicting no change"}}, "known_limit": "Against measurements of liquid metals on crystals with a gap, this method's works of separation did worse than predicting no change. They are those of ideal, clean faces, and can be many times the measured ones, above all on diamond, SiC and nitrides. Our DFT code often warns that a k-mesh, which is shifted off Γ, lacks the crystal's symmetry. For 107 bulk crystals with that warning, the HSE06 gaps were within 0.1 eV of VASP's. Its effect on the slabs is untested.", "warnings": ["V is taken to have no magnetic order, and so has no spin here, whether or not r²SCAN would give it a moment.", "Nothing tests how far the two crystals would react in time, or whether this interface could be grown. Other faces, endings or oxygen contents can give very different values."], "substrate": {"formula": "BP", "space_group": "F-43m", "lattice_lengths_A": [4.527, 4.527, 4.527], "face": "(110)", "cells_in_the_ending": 1, "outer_planes_before_relaxing": "BP, BP at 1.6 Å", "on_the_relaxed_bare_face": "each element's outermost atom lies at a depth of 0.0 Å for P and 0.5 Å for B", "hse06_gap_eV": 1.95, "r2scan_rvv10_gap_without_spin_orbit_coupling_eV": 1.38, "spin_orbit_coupling_included": false, "bare_ionisation_energy_eV": 6.09, "bare_electron_affinity_eV": 4.14}, "film": {"formula": "V", "space_group": "Im-3m", "lattice_lengths_A": [2.979, 2.979, 2.979], "face": "(110)", "cells_in_the_ending": 1, "outer_planes_before_relaxing": "V, V at 2.1 Å", "note": "The lattice lengths are the unstrained crystal's, and the bare levels the strained film's.", "bare_work_function_eV": 4.91}, "fit": "9 cells of V(110) on 4 of BP(110), with [1-11] along [1-1-1], in 58.0 Å² and 166 atoms; the film is strained by +1.3% and +1.3% in the plane and −1.9% along its normal", "values": {"electron_barrier_eV": 1.02, "hole_barrier_eV": 0.93, "work_of_separation_J_per_m2": 4.05, "shortest_distance_across_A": 2.07, "interface_dipole_eV": -0.25}, "standard_errors": {}, "definitions": {"electron_barrier_eV": "The substrate's conduction edge less the Fermi level.", "hole_barrier_eV": "The Fermi level less the substrate's valence edge.", "work_of_separation_J_per_m2": "The energy to part the interface into two relaxed slabs, with the film still strained.", "shortest_distance_across_A": "The shortest distance between an atom of the substrate and one of the film.", "interface_dipole_eV": "How far joining raises the film's levels against the substrate's, from where a common vacuum level puts them."}, "search": ["the learned potential PET-MAD, with D3's dispersion, relaxed 32 placings, and has a work of separation of 4.24 J/m² for this one", "BP ends, before relaxing and in one cell of its face, in BP, BP at 1.6 Å"], "other_endings": [], "bonding": "shortest distance across 2.07 Å (V–B, the film's atom first); contacts within 1.17 times their covalent radii and 0.7 Å of both atoms' shortest: V–B 17.3 per nm² at 2.07–2.67 Å, V–P 20.7 per nm² at 2.23–2.93 Å", "structure": {"cell_A": [[6.402, 4.527, 0.0], [-6.402, 4.527, 0.0], [0.0, 0.0, 46.08]], "symbols": "B P B P B P B P B P B P B P B P B P B P B P B P B P B P B P B P B P B P B P B P B P B P B P B P B P B P B P B P B P B P B P B P B P B P B P B P B P B P B P B P B P B P B P B P B P B P B P B P B P B P B P B P B P B P B P B P V V V V V V V V V V V V V V V V V V V V V V V V V V V V V V V V V V V V V V V V V V V V V V V V V V V V V V", "substrate_atoms": 112, "positions_from_the_learned_potential_A": [[-1.6, 6.56, 7.0], [-3.2, 5.61, 6.52], [-3.2, 4.53, 8.24], [4.8, 3.43, 8.27], [-1.6, 6.79, 9.88], [-3.2, 5.66, 9.86], [-3.2, 4.53, 11.47], [-1.6, 7.92, 11.47], [-1.6, 6.79, 13.07], [-3.2, 5.66, 13.07], [-3.2, 4.53, 14.67], [4.8, 3.4, 14.67], [-1.6, 6.79, 16.27], [-3.2, 5.66, 16.27], [-3.2, 4.53, 17.87], [-1.6, 7.92, 17.87], [-1.6, 6.79, 19.47], [-3.2, 5.66, 19.47], [-3.2, 4.53, 21.07], [4.8, 3.4, 21.07], [-1.6, 6.79, 22.68], [-3.2, 5.66, 22.67], [-3.19, 4.52, 24.27], [-1.6, 7.91, 24.28], [-1.57, 6.8, 25.91], [-3.15, 5.64, 25.89], [-3.09, 4.59, 27.55], [4.83, 3.53, 27.5], [1.6, 2.03, 7.0], [0.0, 1.09, 6.52], [0.0, 0.0, 8.24], [1.6, 3.43, 8.27], [1.6, 2.26, 9.88], [0.0, 1.13, 9.86], [0.0, 0.0, 11.47], [1.6, 3.4, 11.47], [1.6, 2.26, 13.07], [0.0, 1.13, 13.07], [0.0, 0.0, 14.67], [1.6, 3.4, 14.67], [1.6, 2.26, 16.27], [0.0, 1.13, 16.27], [0.0, 0.0, 17.87], [1.6, 3.4, 17.87], [1.6, 2.26, 19.47], [0.0, 1.13, 19.47], [0.0, 0.0, 21.07], [1.6, 3.4, 21.07], [1.6, 2.26, 22.65], [-0.0, 1.13, 22.66], [-0.01, 9.04, 24.23], [1.61, 3.4, 24.23], [1.62, 2.18, 25.73], [-0.01, 1.16, 25.77], [-0.01, 0.24, 27.42], [1.62, 3.2, 27.32], [1.6, 6.56, 7.0], [0.0, 5.61, 6.52], [0.0, 4.53, 8.24], [-4.8, 3.43, 8.27], [1.6, 6.79, 9.88], [0.0, 5.66, 9.86], [0.0, 4.53, 11.47], [1.6, 7.92, 11.47], [1.6, 6.79, 13.07], [-0.0, 5.66, 13.07], [0.0, 4.53, 14.67], [-4.8, 3.4, 14.67], [1.6, 6.79, 16.27], [-0.0, 5.66, 16.27], [0.0, 4.53, 17.87], [1.6, 7.92, 17.87], [1.6, 6.79, 19.47], [-0.0, 5.66, 19.47], [0.0, 4.53, 21.07], [-4.8, 3.4, 21.07], [1.6, 6.79, 22.68], [-0.0, 5.66, 22.69], [0.0, 4.53, 24.3], [1.59, 7.92, 24.28], [1.57, 6.82, 25.9], [0.01, 5.63, 25.97], [0.08, 4.43, 27.6], [-4.82, 3.48, 27.54], [-1.6, 2.03, 7.0], [3.2, 5.61, 6.52], [3.2, 4.53, 8.24], [-1.6, 3.43, 8.27], [-1.6, 2.26, 9.88], [3.2, 5.66, 9.86], [3.2, 4.53, 11.47], [-1.6, 3.4, 11.47], [-1.6, 2.26, 13.07], [3.2, 5.66, 13.07], [3.2, 4.53, 14.67], [-1.6, 3.4, 14.67], [-1.6, 2.26, 16.27], [3.2, 5.66, 16.27], [3.2, 4.53, 17.87], [-1.6, 3.4, 17.87], [-1.6, 2.26, 19.47], [3.2, 5.66, 19.47], [3.2, 4.53, 21.07], [-1.6, 3.4, 21.07], [-1.6, 2.26, 22.66], [3.21, 5.66, 22.67], [3.19, 4.54, 24.28], [-1.61, 3.4, 24.25], [-1.63, 2.25, 25.81], [3.15, 5.67, 25.89], [3.08, 4.49, 27.45], [-1.63, 3.25, 27.49], [0.89, 1.69, 39.56], [-0.53, 2.2, 37.63], [0.9, 1.69, 35.53], [-0.51, 2.2, 33.46], [0.9, 1.69, 31.34], [-0.43, 2.18, 29.28], [3.02, 3.2, 39.56], [1.6, 3.71, 37.63], [3.03, 3.2, 35.53], [1.61, 3.71, 33.46], [3.02, 3.22, 31.46], [1.64, 3.91, 29.43], [5.16, 4.71, 39.56], [3.74, 5.21, 37.63], [5.16, 4.71, 35.53], [3.75, 5.23, 33.48], [5.16, 4.71, 31.43], [3.86, 5.24, 29.35], [-2.67, 5.21, 39.56], [-4.09, 5.72, 37.63], [-2.66, 5.21, 35.53], [-4.1, 5.71, 33.47], [-2.71, 5.19, 31.42], [-4.17, 5.71, 29.24], [-0.53, 6.72, 39.56], [-1.95, 7.23, 37.63], [-0.53, 6.72, 35.53], [-1.96, 7.21, 33.49], [-0.51, 6.7, 31.43], [-2.08, 7.09, 29.54], [-4.8, 3.7, 39.56], [0.18, 8.74, 37.63], [-4.8, 3.71, 35.53], [0.18, 8.73, 33.46], [-4.78, 3.69, 31.41], [0.11, 8.6, 29.38], [-1.95, 2.7, 39.56], [-3.37, 3.2, 37.63], [-1.95, 2.7, 35.53], [-3.37, 3.21, 33.46], [-1.91, 2.7, 31.39], [-3.32, 3.17, 29.36], [0.18, 4.21, 39.56], [-1.24, 4.71, 37.63], [0.18, 4.21, 35.53], [-1.24, 4.7, 33.47], [0.16, 4.22, 31.43], [-1.28, 4.79, 29.37], [2.31, 5.72, 39.56], [0.89, 6.22, 37.63], [2.32, 5.72, 35.53], [0.9, 6.22, 33.48], [2.33, 5.75, 31.4], [0.91, 6.2, 29.26]], "relaxed_positions_A": [[-1.6, 6.56, 7.0], [-3.2, 5.61, 6.52], [-3.2, 4.53, 8.24], [4.8, 3.43, 8.27], [-1.6, 6.79, 9.88], [-3.2, 5.66, 9.86], [-3.2, 4.53, 11.47], [-1.6, 7.92, 11.47], [-1.6, 6.79, 13.07], [-3.2, 5.66, 13.07], [-3.2, 4.53, 14.67], [4.8, 3.4, 14.67], [-1.6, 6.79, 16.27], [-3.2, 5.66, 16.27], [-3.2, 4.53, 17.87], [-1.6, 7.92, 17.87], [-1.6, 6.79, 19.47], [-3.2, 5.66, 19.47], [-3.2, 4.53, 21.07], [4.8, 3.4, 21.07], [-1.61, 6.79, 22.68], [-3.21, 5.66, 22.68], [-3.19, 4.52, 24.28], [-1.61, 7.91, 24.3], [-1.58, 6.8, 25.94], [-3.16, 5.63, 25.91], [-3.1, 4.56, 27.56], [4.82, 3.53, 27.55], [1.6, 2.03, 7.0], [0.0, 1.09, 6.52], [0.0, 0.0, 8.24], [1.6, 3.43, 8.27], [1.6, 2.26, 9.88], [0.0, 1.13, 9.86], [0.0, 0.0, 11.47], [1.6, 3.4, 11.47], [1.6, 2.26, 13.07], [0.0, 1.13, 13.07], [0.0, 0.0, 14.67], [1.6, 3.4, 14.67], [1.6, 2.26, 16.27], [0.0, 1.13, 16.27], [0.0, 0.0, 17.87], [1.6, 3.4, 17.87], [1.6, 2.26, 19.47], [0.0, 1.13, 19.47], [0.0, 0.0, 21.07], [1.6, 3.4, 21.07], [1.6, 2.26, 22.65], [-0.01, 1.13, 22.66], [-0.02, 9.03, 24.25], [1.61, 3.4, 24.24], [1.62, 2.17, 25.74], [-0.02, 1.14, 25.8], [-0.03, 0.27, 27.47], [1.62, 3.18, 27.32], [1.6, 6.56, 7.0], [0.0, 5.61, 6.52], [0.0, 4.53, 8.24], [-4.8, 3.43, 8.27], [1.6, 6.79, 9.88], [0.0, 5.66, 9.86], [0.0, 4.53, 11.47], [1.6, 7.92, 11.47], [1.6, 6.79, 13.07], [0.0, 5.66, 13.07], [0.0, 4.53, 14.67], [-4.8, 3.4, 14.67], [1.6, 6.79, 16.27], [0.0, 5.66, 16.27], [0.0, 4.53, 17.87], [1.6, 7.92, 17.87], [1.6, 6.79, 19.47], [0.0, 5.66, 19.47], [0.0, 4.53, 21.07], [-4.8, 3.4, 21.07], [1.6, 6.79, 22.68], [-0.0, 5.66, 22.69], [-0.0, 4.53, 24.31], [1.59, 7.93, 24.28], [1.56, 6.82, 25.9], [0.01, 5.63, 25.98], [0.11, 4.43, 27.59], [-4.81, 3.44, 27.56], [-1.6, 2.03, 7.0], [3.2, 5.61, 6.52], [3.2, 4.53, 8.24], [-1.6, 3.43, 8.27], [-1.6, 2.26, 9.88], [3.2, 5.66, 9.86], [3.2, 4.53, 11.47], [-1.6, 3.4, 11.47], [-1.6, 2.26, 13.07], [3.2, 5.66, 13.07], [3.2, 4.53, 14.67], [-1.6, 3.4, 14.67], [-1.6, 2.26, 16.27], [3.2, 5.66, 16.27], [3.2, 4.53, 17.87], [-1.6, 3.4, 17.87], [-1.6, 2.26, 19.47], [3.2, 5.66, 19.47], [3.2, 4.53, 21.07], [-1.6, 3.4, 21.07], [-1.6, 2.26, 22.66], [3.2, 5.66, 22.68], [3.19, 4.53, 24.28], [-1.61, 3.4, 24.25], [-1.63, 2.25, 25.81], [3.14, 5.67, 25.9], [3.06, 4.51, 27.46], [-1.61, 3.25, 27.49], [0.87, 1.73, 39.55], [-0.55, 2.24, 37.63], [0.88, 1.73, 35.52], [-0.53, 2.23, 33.46], [0.92, 1.7, 31.39], [-0.41, 2.18, 29.29], [3.01, 3.24, 39.55], [1.59, 3.75, 37.63], [3.01, 3.24, 35.52], [1.6, 3.74, 33.47], [3.03, 3.24, 31.5], [1.72, 3.89, 29.43], [5.14, 4.75, 39.55], [3.72, 5.26, 37.63], [5.15, 4.75, 35.52], [3.74, 5.25, 33.49], [5.18, 4.73, 31.47], [3.89, 5.24, 29.34], [-2.68, 5.25, 39.55], [-4.1, 5.76, 37.63], [-2.68, 5.26, 35.52], [-4.1, 5.73, 33.48], [-2.68, 5.19, 31.48], [-4.12, 5.71, 29.27], [-0.55, 6.76, 39.55], [-1.97, 7.27, 37.63], [-0.55, 6.76, 35.52], [-1.95, 7.24, 33.52], [-0.47, 6.71, 31.51], [-1.96, 7.07, 29.68], [-4.82, 3.75, 39.55], [0.16, 8.78, 37.63], [-4.81, 3.75, 35.52], [0.18, 8.76, 33.49], [-4.76, 3.72, 31.47], [0.16, 8.61, 29.4], [-1.97, 2.74, 39.55], [-3.39, 3.24, 37.63], [-1.97, 2.74, 35.52], [-3.37, 3.23, 33.47], [-1.89, 2.69, 31.43], [-3.25, 3.2, 29.38], [0.16, 4.25, 39.55], [-1.26, 4.75, 37.63], [0.17, 4.25, 35.52], [-1.23, 4.73, 33.5], [0.2, 4.21, 31.44], [-1.21, 4.79, 29.38], [2.3, 5.76, 39.55], [0.88, 6.26, 37.63], [2.3, 5.76, 35.52], [0.9, 6.26, 33.5], [2.38, 5.76, 31.42], [0.98, 6.21, 29.34]], "largest_force_eV_per_A": 0.06}, "run_times": ["structure search with the learned potential PET-MAD and D3 (166 atoms): 425 s on 16 vCPUs (AMD EPYC).", "r²SCAN+rVV10 potentials and edges of a bulk crystal in our DFT code (2 atoms): 6 s on 16 vCPUs (Intel Xeon).", "HSE06 band edges of a bulk crystal in our DFT code (2 atoms): 7 s on 16 vCPUs (Intel Xeon).", "r²SCAN+rVV10 relaxation of a slab in our DFT code, 3 runs (54 to 166 atoms): 30 to 333 s each on 16 vCPUs (Intel Xeon).", "r²SCAN+rVV10 single point of a slab in our DFT code, 3 runs (54 to 166 atoms): 38 to 273 s each on 16 vCPUs (Intel Xeon)."]}